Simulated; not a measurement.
{"material": "P6₃/mmc NiSb(10-11) on Pn-3m SiC₂N₄(110)", "family": "metals on semiconductors and insulators", "design": {"substrate": "SiC2N4", "film": "NiSb", "fit": 1}, "method": "One abrupt interface between two stoichiometric slabs in vacuum, at 0 K, with the film strained to the substrate. Indices are on the axes of each space group's standard setting. Each crystal was relaxed beforehand in r²SCAN+rVV10 in VASP. The learned potential PET-MAD ranked its faces and endings, and with D3 chose the arrangement, and but for magnetic metals and some other magnets set the film's thinning and inner displacements and each slab's far face, which DFT holds as they are. r²SCAN+rVV10 in our DFT code (PAW, 480 eV, dipole correction) relaxed up to 6 Å on each side of the interface, and the same atoms of each slab alone, for up to three pairs of endings. The values are those of the pair with the highest work of separation less the cost of its two cuts, which is the potential's less what the bare slabs gain in DFT. Band edges are those of the unstrained bulk crystals in HSE06, plus any spin–orbit shift from r²SCAN in VASP, lined up by the atoms' potentials in each slab's middle, and followed to the interface along any field there.", "check_against_measurements": {"summary": "The barriers were compared with published measurements on 249 pairs, whatever face was measured and with a pair's two barriers related by its measured gap, and were 0.45 eV off for electrons and 0.53 for holes (root mean square), with the largest misses on wide gaps. Their differences between two substrates under one metal beat predicting none, though for electrons only narrowly without the gaps of over 5 eV, but those between two metals on one substrate didn't: they were 0.44 eV off against 0.38, though 70% of those measured at 0.2 eV or more had the right sign. The works were compared with those of 62 pairs, mostly from liquid drops on ceramics or glass and then raised by 28% (the median by which the solid metals' calculated surface energies exceed their liquids' measured surface tensions), and were 0.76 J/m² too high on average, most of all on nitrides, SiC and diamond, and their differences were worse than predicting none (1.04 against 0.54 J/m²). The dipole is unchecked. Where two metals' barriers were calculated to differ by 0.65 eV or more, the measured difference was typically a third of that, so a ranking of metals is the calculation's, and may not hold in real contacts. The 25 electron barriers that were calculated at 0.6 eV or less, with 1.5 eV or more for holes, were 0.5 eV too low on average. About a fifth of the library was added after this comparison: most of its magnets, ordered alloys and semimetals, every crystal of over 24 atoms, and those with Pr, Nd or a noble gas. Eleven electron barriers with those metals, seven of them Cr's, were then 0.77 eV off, or 0.43 without Cr on BN, which was 2.2 eV too low. Three more were stopped unfinished.", "properties": {"electron barrier": {"bar": "missed, with an error in a change of substrate of 0.63 eV, against a bar of 0.40 and 1.31 for predicting no change", "least_change_taken_as_resolved": "0.65 eV"}, "hole barrier": {"bar": "missed, with an error in a change of substrate of 0.80 eV, against a bar of 0.40 and 1.71 for predicting no change", "least_change_taken_as_resolved": "0.8 eV"}}, "failed": {"a barrier's change between two metals on one substrate": "an error of 0.44 eV, against a bar of 0.40 and 0.38 for predicting no change", "work of separation": "an error in a change of 1.04 J/m², against a bar of 0.45 and 0.54 for predicting no change"}}, "known_limit": "Against measurements of liquid metals on crystals with a gap, this method's works of separation did worse than predicting no change. They are those of ideal, clean faces, and can be many times the measured ones, above all on diamond, SiC and nitrides.", "warnings": ["Nothing tests how far the two crystals would react in time, or whether this interface could be grown. Other faces, endings or oxygen contents can give very different values."], "caution": "Some of these results are doubtful; see the notes after them.", "substrate": {"formula": "SiC2N4", "space_group": "Pn-3m", "lattice_lengths_A": [6.639, 6.639, 6.639], "face": "(110)", "cells_in_the_ending": 1, "outer_planes_before_relaxing": "N, C at 1.0 Å, N at 2.0 Å (the cut goes through a plane of N₂, and leaves it partly filled, with N)", "on_the_relaxed_bare_face": "each element's outermost atom lies at a depth of 0.0 Å for N, 0.1 Å for C and 0.9 Å for Si", "hse06_gap_eV": 5.56, "r2scan_rvv10_gap_without_spin_orbit_coupling_eV": 4.79, "spin_orbit_coupling_included": false, "bare_ionisation_energy_eV": 7.85, "bare_electron_affinity_eV": 2.28}, "film": {"formula": "NiSb", "space_group": "P6_3/mmc", "lattice_lengths_A": [3.915, 3.915, 5.102], "face": "(10-11)", "cells_in_the_ending": 1, "outer_planes_before_relaxing": "Ni, NiSb at 1.3 Å, Sb at 1.6 Å, Ni at 2.8 Å", "on_the_relaxed_bare_face": "each element's outermost atom lies at a depth of 0.0 Å for Ni and 0.6 Å for Sb", "note": "The lattice lengths are the unstrained crystal's, and the bare levels the strained film's.", "bare_work_function_eV": 4.51}, "fit": "5 cells of NiSb(10-11) on 2 of SiC₂N₄(110), with [2-1-1-3] along [001], in 124.7 Å² and 212 atoms; the film is strained by +3.8% and +0.2% in the plane and −1.3% along its normal", "values": {"electron_barrier_eV": 3.36, "hole_barrier_eV": 2.2, "work_of_separation_J_per_m2": 0.54, "shortest_distance_across_A": 1.9, "interface_dipole_eV": -1.13}, "standard_errors": {"electron_barrier_eV": 0.12, "hole_barrier_eV": 0.12, "interface_dipole_eV": 0.12}, "definitions": {"electron_barrier_eV": "The substrate's conduction edge less the Fermi level.", "hole_barrier_eV": "The Fermi level less the substrate's valence edge.", "work_of_separation_J_per_m2": "The energy to part the interface into two relaxed slabs, with the film still strained.", "shortest_distance_across_A": "The shortest distance between an atom of the substrate and one of the film.", "interface_dipole_eV": "How far joining raises the film's levels against the substrate's, from where a common vacuum level puts them.", "standard_errors": "Rough allowances for tied endings, a field in a slab, charge in r²SCAN's bands or a semimetal's gap on the k-mesh. They aren't statistical, and leave out the method's own error."}, "search": ["the learned potential PET-MAD, with D3's dispersion, relaxed 32 placings of 2 pairs of endings, and has a work of separation of 0.33 J/m² for this one", "SiC₂N₄ ends, before relaxing and in one cell of its face, in N, C at 1.0 Å, N at 2.0 Å (the cut goes through a plane of N₂, and leaves it partly filled, with N)", "NiSb ends, before relaxing and in one cell of its face, in Ni, NiSb at 1.3 Å, Sb at 1.6 Å, Ni at 2.8 Å"], "other_endings": [], "bonding": "shortest distance across 1.90 Å (Ni–N, the film's atom first); contacts within 1.17 times their covalent radii and 0.7 Å of both atoms' shortest: Ni–N 4.8 per nm² at 1.90–2.07 Å, Ni–Si 0.8 per nm² at 2.30 Å", "structure": {"cell_A": [[6.639, 0.0, 0.0], [0.0, 18.779, 0.0], [0.0, 0.0, 46.08]], "symbols": "N C N Si Si C C N N N N N N C C N N Si Si C C N N N N N N C C N N Si Si C C N N N N N N C C N N Si Si C C N N N N N C N N C N Si Si C C N N N N N N C C N N Si Si C C N N N N N N C C N N Si Si C C N N N N N N C C N N Si Si C C N N N N N C N Sb Ni Sb Ni Sb Ni Sb Ni Sb Ni Sb Ni Sb Ni Sb Ni Sb Ni Sb Ni Sb Ni Sb Ni Sb Ni Sb Ni Sb Ni Sb Ni Sb Ni Sb Ni Sb Ni Sb Ni Sb Ni Sb Ni Sb Ni Sb Ni Sb Ni Sb Ni Sb Ni Sb Ni Sb Ni Sb Ni Sb Ni Sb Ni Sb Ni Sb Ni Sb Ni Sb Ni Sb Ni Sb Ni Sb Ni Sb Ni Sb Ni Sb Ni Sb Ni Sb Ni Sb Ni Sb Ni Sb Ni Sb Ni Sb Ni Sb Ni", "substrate_atoms": 112, "positions_from_the_learned_potential_A": [[1.83, 4.97, 6.84], [1.46, 5.06, 7.95], [1.13, 5.14, 9.18], [6.59, 5.15, 10.28], [3.69, 0.44, 10.81], [4.73, 7.36, 10.41], [5.07, 2.67, 10.17], [3.88, 8.24, 10.66], [5.46, 6.46, 10.2], [4.66, 1.5, 10.06], [5.55, 3.74, 10.25], [2.43, 1.0, 11.71], [0.52, 5.23, 11.87], [1.7, 0.45, 12.54], [1.46, 4.98, 12.6], [0.97, 0.0, 13.34], [2.35, 4.69, 13.34], [0.0, 0.0, 14.71], [3.32, 4.69, 14.71], [4.98, 2.35, 14.71], [4.98, 7.04, 14.71], [4.29, 3.33, 14.71], [5.67, 1.37, 14.71], [4.29, 6.06, 14.71], [5.67, 8.02, 14.71], [2.35, 4.69, 16.08], [0.97, 0.0, 16.08], [1.66, 4.69, 17.06], [1.66, 0.0, 17.06], [0.97, 4.69, 18.04], [2.35, 0.0, 18.04], [0.0, 4.69, 19.4], [3.32, 0.0, 19.4], [4.98, 7.04, 19.4], [4.98, 2.35, 19.4], [4.29, 8.02, 19.4], [5.67, 6.06, 19.4], [4.29, 1.37, 19.4], [5.67, 3.33, 19.4], [2.34, 18.77, 20.81], [0.98, 4.63, 20.83], [1.35, 0.39, 21.34], [1.81, 4.29, 21.61], [0.35, 0.82, 21.91], [2.63, 3.88, 22.45], [0.18, 0.61, 23.59], [3.77, 4.86, 23.17], [5.48, 3.03, 23.99], [4.37, 7.49, 23.1], [5.11, 4.21, 23.9], [5.87, 1.91, 24.19], [3.67, 6.48, 22.93], [4.96, 8.5, 23.26], [1.63, 0.46, 24.37], [2.57, 0.58, 25.14], [2.1, 10.65, 25.71], [1.83, 14.36, 6.84], [1.46, 14.45, 7.95], [1.13, 14.53, 9.18], [6.59, 14.54, 10.28], [3.69, 9.83, 10.81], [4.73, 16.75, 10.41], [5.07, 12.06, 10.17], [3.88, 17.63, 10.66], [5.46, 15.85, 10.2], [4.66, 10.89, 10.06], [5.55, 13.13, 10.25], [2.43, 10.39, 11.71], [0.52, 14.62, 11.87], [1.7, 9.84, 12.54], [1.46, 14.37, 12.6], [0.97, 9.39, 13.34], [2.35, 14.08, 13.34], [0.0, 9.39, 14.71], [3.32, 14.08, 14.71], [4.98, 11.74, 14.71], [4.98, 16.43, 14.71], [4.29, 12.72, 14.71], [5.67, 10.76, 14.71], [4.29, 15.45, 14.71], [5.67, 17.41, 14.71], [2.35, 14.08, 16.08], [0.97, 9.39, 16.08], [1.66, 14.08, 17.06], [1.66, 9.39, 17.06], [0.97, 14.08, 18.04], [2.35, 9.39, 18.04], [0.0, 14.08, 19.4], [3.32, 9.39, 19.4], [4.98, 16.43, 19.4], [4.98, 11.74, 19.4], [4.29, 17.41, 19.4], [5.67, 15.45, 19.4], [4.29, 10.76, 19.4], [5.67, 12.72, 19.4], [2.33, 9.34, 20.79], [0.97, 14.18, 20.84], [1.16, 9.47, 21.04], [1.72, 14.81, 21.5], [6.61, 9.58, 21.31], [2.48, 15.53, 22.21], [6.08, 9.74, 22.9], [3.87, 14.85, 22.82], [4.65, 12.22, 22.94], [5.41, 16.9, 23.71], [3.97, 13.22, 22.77], [5.24, 11.21, 23.1], [5.01, 15.73, 23.62], [5.87, 17.99, 23.86], [0.75, 9.65, 23.91], [1.39, 10.15, 24.82], [3.48, 0.66, 25.93], [3.25, 8.84, 39.24], [1.07, 10.2, 38.82], [0.23, 7.8, 38.84], [4.52, 7.15, 37.63], [0.9, 10.2, 36.4], [6.6, 7.8, 36.24], [4.27, 9.15, 36.06], [2.02, 8.46, 34.81], [6.4, 7.77, 33.67], [4.09, 9.12, 33.45], [1.79, 10.47, 33.23], [6.17, 9.77, 32.06], [3.92, 9.07, 30.86], [1.63, 10.42, 30.78], [0.59, 8.0, 30.5], [4.98, 7.33, 29.25], [1.23, 10.35, 28.37], [0.38, 8.0, 27.98], [4.87, 9.35, 27.52], [2.52, 9.01, 26.79], [1.92, 12.6, 39.24], [6.38, 13.95, 38.82], [5.54, 11.56, 38.84], [3.2, 10.9, 37.63], [6.21, 13.96, 36.4], [5.27, 11.56, 36.24], [2.95, 12.91, 36.06], [0.69, 12.22, 34.81], [5.07, 11.52, 33.67], [2.77, 12.87, 33.45], [0.46, 14.23, 33.23], [4.84, 13.53, 32.06], [2.61, 12.83, 30.87], [0.3, 14.15, 30.62], [5.9, 11.78, 30.51], [3.64, 11.04, 29.26], [0.2, 13.99, 28.0], [5.73, 11.7, 28.02], [3.57, 13.12, 27.66], [1.45, 12.18, 26.78], [0.59, 16.36, 39.24], [5.05, 17.71, 38.82], [4.22, 15.31, 38.84], [1.87, 14.66, 37.63], [4.89, 17.71, 36.4], [3.94, 15.31, 36.24], [1.62, 16.66, 36.06], [6.0, 15.97, 34.81], [3.74, 15.28, 33.67], [1.44, 16.63, 33.45], [5.77, 17.98, 33.23], [3.51, 17.28, 32.06], [1.26, 16.59, 30.86], [5.58, 17.97, 30.66], [4.65, 15.54, 30.48], [2.41, 14.84, 29.33], [5.4, 17.91, 28.11], [4.46, 15.49, 27.97], [2.24, 16.81, 27.64], [6.64, 16.16, 26.98], [5.91, 1.33, 39.24], [3.73, 2.69, 38.82], [2.89, 0.29, 38.84], [0.54, 18.42, 37.63], [3.56, 2.69, 36.4], [2.62, 0.29, 36.24], [0.29, 1.64, 36.06], [4.68, 0.95, 34.81], [2.41, 0.25, 33.67], [0.11, 1.61, 33.45], [4.45, 2.96, 33.23], [2.18, 2.26, 32.06], [6.57, 1.59, 30.86], [4.26, 2.91, 30.68], [3.29, 0.52, 30.43], [1.03, 18.61, 29.3], [4.02, 2.93, 28.14], [3.0, 0.49, 27.88], [0.68, 1.89, 27.68], [5.14, 1.19, 26.68], [4.58, 5.09, 39.24], [2.4, 6.44, 38.82], [1.56, 4.05, 38.84], [5.85, 3.39, 37.63], [2.23, 6.45, 36.4], [1.29, 4.05, 36.24], [5.6, 5.39, 36.06], [3.35, 4.7, 34.81], [1.08, 4.01, 33.67], [5.42, 5.36, 33.45], [3.12, 6.72, 33.23], [0.85, 6.01, 32.06], [5.21, 5.35, 30.87], [2.9, 6.7, 30.62], [1.96, 4.29, 30.47], [6.32, 3.66, 29.32], [2.66, 6.82, 27.98], [1.75, 4.27, 27.95], [6.24, 5.62, 27.52], [3.95, 5.03, 26.97]], "relaxed_positions_A": [[1.83, 4.97, 6.84], [1.46, 5.06, 7.95], [1.13, 5.14, 9.18], [6.59, 5.15, 10.28], [3.69, 0.44, 10.81], [4.73, 7.36, 10.41], [5.07, 2.67, 10.17], [3.88, 8.24, 10.66], [5.46, 6.46, 10.2], [4.66, 1.5, 10.06], [5.55, 3.74, 10.25], [2.43, 1.0, 11.71], [0.52, 5.23, 11.87], [1.7, 0.45, 12.54], [1.46, 4.98, 12.6], [0.97, 0.0, 13.34], [2.35, 4.69, 13.34], [0.0, 0.0, 14.71], [3.32, 4.69, 14.71], [4.98, 2.35, 14.71], [4.98, 7.04, 14.71], [4.29, 3.33, 14.71], [5.67, 1.37, 14.71], [4.29, 6.06, 14.71], [5.67, 8.02, 14.71], [2.35, 4.69, 16.08], [0.97, 0.0, 16.08], [1.66, 4.69, 17.06], [1.66, 0.0, 17.06], [0.97, 4.69, 18.04], [2.35, 0.0, 18.04], [0.0, 4.69, 19.4], [3.32, 0.0, 19.4], [4.98, 7.04, 19.4], [4.98, 2.35, 19.4], [4.29, 8.02, 19.4], [5.67, 6.06, 19.4], [4.29, 1.37, 19.4], [5.67, 3.33, 19.4], [2.25, 18.75, 20.7], [0.98, 4.67, 20.79], [1.22, -0.03, 21.32], [1.57, 4.57, 21.84], [0.18, -0.04, 21.97], [2.13, 4.46, 22.91], [0.28, 0.16, 23.67], [3.58, 4.7, 23.87], [5.23, 2.37, 23.77], [4.55, 7.17, 23.01], [4.56, 3.29, 23.44], [5.89, 1.42, 24.23], [4.37, 5.98, 23.0], [4.68, 8.37, 22.97], [1.87, 0.5, 24.0], [2.75, 0.56, 24.84], [2.06, 10.8, 25.21], [1.83, 14.36, 6.84], [1.46, 14.45, 7.95], [1.13, 14.53, 9.18], [6.59, 14.54, 10.28], [3.69, 9.83, 10.81], [4.73, 16.75, 10.41], [5.07, 12.06, 10.17], [3.88, 17.63, 10.66], [5.46, 15.85, 10.2], [4.66, 10.89, 10.06], [5.55, 13.13, 10.25], [2.43, 10.39, 11.71], [0.52, 14.62, 11.87], [1.7, 9.84, 12.54], [1.46, 14.37, 12.6], [0.97, 9.39, 13.34], [2.35, 14.08, 13.34], [0.0, 9.39, 14.71], [3.32, 14.08, 14.71], [4.98, 11.74, 14.71], [4.98, 16.43, 14.71], [4.29, 12.72, 14.71], [5.67, 10.76, 14.71], [4.29, 15.45, 14.71], [5.67, 17.41, 14.71], [2.35, 14.08, 16.08], [0.97, 9.39, 16.08], [1.66, 14.08, 17.06], [1.66, 9.39, 17.06], [0.97, 14.08, 18.04], [2.35, 9.39, 18.04], [0.0, 14.08, 19.4], [3.32, 9.39, 19.4], [4.98, 16.43, 19.4], [4.98, 11.74, 19.4], [4.29, 17.41, 19.4], [5.67, 15.45, 19.4], [4.29, 10.76, 19.4], [5.67, 12.72, 19.4], [2.29, 9.38, 20.74], [0.92, 14.03, 20.81], [1.13, 9.47, 21.05], [1.68, 14.54, 21.6], [6.6, 9.56, 21.36], [2.41, 15.02, 22.43], [5.75, 9.66, 22.83], [4.14, 14.88, 22.59], [4.66, 12.24, 23.14], [5.46, 16.76, 24.12], [4.44, 13.39, 23.43], [4.83, 11.07, 22.87], [4.53, 16.1, 23.77], [6.43, 17.47, 24.48], [0.25, 9.63, 24.08], [1.15, 10.24, 24.61], [3.63, 0.59, 25.65], [3.3, 8.97, 38.81], [1.12, 10.32, 38.39], [0.28, 7.93, 38.4], [4.57, 7.27, 37.19], [0.95, 10.32, 35.96], [6.65, 7.92, 35.81], [4.32, 9.27, 35.63], [2.07, 8.58, 34.38], [6.45, 7.89, 33.24], [4.14, 9.24, 33.02], [1.84, 10.59, 32.8], [6.22, 9.89, 31.62], [3.98, 9.21, 30.39], [1.69, 10.53, 30.33], [0.67, 8.12, 30.04], [5.05, 7.48, 28.79], [1.31, 10.51, 27.9], [0.48, 8.13, 27.54], [4.95, 9.52, 27.1], [2.62, 9.17, 26.33], [1.97, 12.72, 38.81], [6.43, 14.08, 38.39], [5.6, 11.68, 38.4], [3.25, 11.03, 37.19], [6.26, 14.08, 35.96], [5.32, 11.68, 35.81], [3.0, 13.03, 35.63], [0.74, 12.34, 34.38], [5.12, 11.64, 33.24], [2.82, 13.0, 33.02], [0.51, 14.35, 32.8], [4.89, 13.65, 31.62], [2.64, 12.94, 30.42], [0.35, 14.3, 30.14], [5.96, 11.92, 30.05], [3.71, 11.22, 28.78], [0.27, 14.29, 27.46], [5.83, 11.91, 27.55], [3.68, 13.28, 27.12], [1.5, 12.37, 26.31], [0.65, 16.48, 38.81], [5.1, 17.83, 38.39], [4.27, 15.44, 38.4], [1.92, 14.78, 37.19], [4.94, 17.84, 35.96], [3.99, 15.44, 35.81], [1.67, 16.78, 35.63], [6.06, 16.09, 34.38], [3.79, 15.4, 33.24], [1.49, 16.75, 33.02], [5.83, 18.11, 32.8], [3.56, 17.4, 31.62], [1.34, 16.7, 30.41], [5.69, 18.08, 30.27], [4.74, 15.66, 30.04], [2.51, 14.95, 28.9], [5.53, 18.03, 27.75], [4.59, 15.64, 27.55], [2.35, 16.92, 27.24], [6.75, 16.51, 26.24], [5.96, 1.46, 38.81], [3.78, 2.81, 38.39], [2.94, 0.41, 38.4], [0.59, 18.54, 37.19], [3.61, 2.81, 35.96], [2.67, 0.41, 35.81], [0.34, 1.76, 35.63], [4.73, 1.07, 34.38], [2.46, 0.38, 33.24], [0.16, 1.73, 33.02], [4.5, 3.08, 32.8], [2.23, 2.38, 31.62], [6.64, 1.73, 30.39], [4.31, 3.06, 30.22], [3.39, 0.65, 30.04], [1.15, 18.72, 28.85], [4.16, 3.12, 27.61], [3.2, 0.62, 27.56], [0.84, 2.04, 27.27], [5.32, 1.26, 26.21], [4.63, 5.21, 38.81], [2.45, 6.56, 38.39], [1.61, 4.17, 38.4], [5.9, 3.52, 37.19], [2.28, 6.57, 35.96], [1.34, 4.17, 35.81], [5.65, 5.52, 35.63], [3.4, 4.83, 34.38], [1.14, 4.13, 33.24], [5.47, 5.49, 33.02], [3.17, 6.84, 32.8], [0.91, 6.14, 31.62], [5.26, 5.49, 30.41], [2.97, 6.83, 30.16], [2.04, 4.42, 29.99], [6.38, 3.8, 28.85], [2.76, 6.91, 27.46], [1.79, 4.43, 27.47], [6.17, 5.75, 27.02], [3.83, 5.08, 26.13]], "largest_force_eV_per_A": 0.041}, "notes_on_the_results": {"warnings": ["The slab of SiC₂N₄ carries a field, by which its levels are put 0.79 eV higher at the interface than in its middle. The values are less sure for that.", "Alone, the slab of SiC₂N₄ has states deep in its gap, as a face that isn't fully reconstructed does. Its bare levels, the dipole and the work may therefore be far from a real surface's, and so may the line-up where the crystals hardly bond.", "The joined cell has rearranged, moving an atom of N in SiC₂N₄ by 2.6 Å, and another search could end elsewhere.", "Alone, the slab of SiC₂N₄ has rearranged, moving an atom of N by 4.1 Å. Its bare levels are that slab's, and the work is measured against it.", "In the joined cell, through much of the slab of SiC₂N₄, some distances between neighbours have changed by about 0.5 Å beyond any strain, so it may no longer have the structure that is named."]}, "run_times": ["structure search with the learned potential PET-MAD and D3 (212 atoms): 939 s on 16 vCPUs (AMD EPYC).", "r²SCAN+rVV10 potentials and edges of a bulk crystal in our DFT code (14 atoms): 5 s on 16 vCPUs (AMD EPYC).", "HSE06 band edges of a bulk crystal in our DFT code (14 atoms): 7 s on 16 vCPUs (AMD EPYC).", "r²SCAN+rVV10 relaxation of a slab in our DFT code, 3 runs (100 to 212 atoms): 201 to 3,447 s each on 16 vCPUs (AMD EPYC).", "r²SCAN+rVV10 single point of a slab in our DFT code (212 atoms): 241 s on 60 vCPUs (AMD EPYC).", "r²SCAN+rVV10 single point of a slab in our DFT code, 2 runs (100 to 112 atoms): 102 to 308 s each on 16 vCPUs (AMD EPYC, Intel Xeon)."]}